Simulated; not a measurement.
{"reaction": "GeH4 + NH2 → GeH3 + NH3", "what": "Abstraction in the gas: NH2 takes H from Ge.", "about": "One reaction of two uncharged molecules in the gas. The first is a precursor for atomic layer or chemical vapour deposition, a fragment of one or the product of its earlier exchanges, and the other a co-reactant, etchant, by-product or radical that it may meet. Such reactions run where doses overlap, and are only analogues of those on a surface. The reaction was listed by rule, so the same pair may react faster in another way, and its molecules may never have been made. Each is taken as a monomer, though some, such as BH3 and many of Al's, dimerise. Formulas show which atoms are joined, and no multiple bonds.", "method": {"program": "PySCF 2.15.1, in Gaussian basis sets with density fitting. Elements beyond Kr have scalar-relativistic core potentials, and lighter ones no relativity.", "search": "The learned potential OrbMol-v2 searched each molecule's shapes, conformers and spins. It sought the path from random guesses with the bonds half made, and by drawing the free molecules together, and followed each saddle down on both sides. Isomers of one complex are taken to interconvert freely.", "structures": "The lowest few forms of each molecule and the lowest path's saddles were relaxed in ωB97X-D3(BJ), in def2-TZVP with def2-SVP on C and H. So were that path's intermediates, and the reactants' complex and the deepest one where the potential binds them by over 34 kJ/mol, in one whole spin. That functional also gave the harmonic vibrations (by finite differences), the dipoles, the Mayer bond orders and the Hirshfeld charges, whose free atoms are spherical, spin-restricted Hartree–Fock ones.", "energies": "Single points on those structures in def2-TZVPD, with no counterpoise correction. ωB97M-V is the main method, and each molecule has the spin that is lowest in it. Open shells are unrestricted, and so is a singlet saddle, pair's complex or molecule with a partly filled d shell, where ωB97X-D3(BJ) finds that lower. Those states were tested for stability only in that functional, from which the others start. The d⁰ molecules of Cr, Ru and Os were tested too, unless a doubt says otherwise, but are taken as open shells only where all four functionals prefer that by 8 kJ/mol or more, since exact exchange favours it. Other singlet molecules are restricted and untested. r²SCAN has no exact exchange, and usually puts barriers too low. Spin–orbit coupling is left out, but for the levels of free O, OH and halogen atoms, which are from separate first-order PBE0 runs in our DFT code.", "CCSD(T)": "On restricted Hartree–Fock orbitals with a frozen core, in def2-TZVPP, plus MP2's change on going to def2-QZVPP. It isn't extrapolated to a complete basis. Transition metals' outer s and p shells, and the d shells of Ga to Br and In to I, are correlated in these valence bases with no counterpoise correction, which overbinds their saddles and complexes (by up to 26 kJ/mol, or 39%, in a few tests in MP2).", "thermal_terms": "Ideal gases at 1 bar, of rigid rotors with unscaled harmonic vibrations, each in one conformer. The entropy of modes under about 100 cm⁻¹ is damped by Grimme's formula. All the methods share these terms.", "rates": "Transition-state theory from the free reactants over each saddle, with Eckart's tunnelling. That is in series with their meeting, as hard spheres 5 Å across, and with the products' parting, by detailed balance with such a meeting (or for a single product, with its falling apart at kT/h). They're forward rates, in the limit of high pressure, with any complex in a steady state. An error of 10 kJ/mol changes one eightfold at 300 °C. The shared entropies' error can be tenfold too, and isn't in the spread."}, "known_errors": ["Against measurements on small molecules, ωB97M-V missed three of our five marks. Its reaction enthalpies are off by 7 kJ/mol on average (8%) in 27 cases with no transition metal, which passed, and by 20 (24%) in 14 with one, which missed. Its 16 rates of abstraction are off threefold on average, which passed. Its 12 other rates are off twentyfold, and their changes between like cases by 106%, which missed. The worst are its only two of transition metals: Ti(NMe2)4 with NH3 is ten million times too slow, for no known reason, and Fe(CO)4 with H2, which changes spin, 20,000 times too fast. Its 20 activation energies are off by 7 kJ/mol (42%), which missed. In that order CCSD(T), which lacks that Ti case, is off by 6%, 16%, elevenfold, eightfold and 21%. Four more cases have no calculated rate. Nearly all the rates are of silanes and germanes, and none is of Mo, W, Ru, Rh or Ir, nor of an exchange between centres, a silylation, an addition to an oxo or a transfer of O.", "In 47 random cases with a rate, most of them small, a separate search from other random starts gave one over ten times higher in 1 (2%), by 300,000 times, and over ten times lower in 2.", "DFT refines only the potential's lowest saddle for a stage, unless that fails. "], "molecules": {"GeH4": {"spin": "singlet", "reacting_bonds": ["Ge–H 1.53 Å, order 0.96"], "charges_e": ["Ge +0.24"], "dipole_D": 0.0, "symmetry_number": 12}, "NH2": {"spin": "doublet", "dipole_D": 1.95, "symmetry_number": 2}, "GeH3": {"spin": "doublet", "dipole_D": 0.02, "symmetry_number": 3}, "NH3": {"spin": "singlet", "reacting_bonds": ["N–H 1.01 Å, order 1.00"], "charges_e": ["N -0.33"], "dipole_D": 1.7, "symmetry_number": 3}}, "reaction_enthalpy_at_298_K_kJ_mol": {"ωB97M-V": -92.4, "PW6B95-D3(BJ)": -89.4, "PBE0-D3(BJ)": -90.2, "r²SCAN-D4": -83.5, "CCSD(T)": -86.3, "range": "8.9 kJ/mol, 10% of their mean size", "signs": "agree"}, "of_which_zero_point_kJ_mol": 14.6, "reaction_entropy_at_298_K_J_mol_K": 10.3, "ωB97M-V_reaction_free_energy_at_1_bar_kJ_mol": {"100 °C": -96.2, "200 °C": -97.2, "300 °C": -98.0, "400 °C": -98.8}, "paths": [{"whole_spin": "doublet", "tries": 276, "path": "The lowest found. A lower one may exist.", "stages": [{"saddle_between": "the reactants' complex and the products' complex, by descents in DFT", "imaginary_mode_cm-1": "517i", "enthalpy_over_the_free_reactants_at_298_K_kJ_mol": {"ωB97M-V": 10.0, "PW6B95-D3(BJ)": 2.2, "PBE0-D3(BJ)": -2.5, "r²SCAN-D4": -4.0, "CCSD(T)": 14.4, "range": "18.4 kJ/mol, of values near zero", "signs": "differ"}, "of_which_zero_point_kJ_mol": 3.6, "entropy_at_298_K_J_mol_K": -100.8, "parting": ["Ge–H 1.61 Å, order 0.78"], "forming": ["N–H 1.58 Å, order 0.22"], "charge_on_the_first_reactants_atoms_e": 0.04, "spin_on_them": 0.26, "structure_Å": "Ge 0.00 0.00 0.00; H 1.09 0.96 -0.49; H 0.61 -0.98 1.12; H -1.16 0.80 0.61; H -0.53 -0.83 -1.18; N 0.85 -2.07 2.23; H 0.42 -2.84 1.71; H 0.09 -1.75 2.85"}]}], "rates": {"°C": [100, 200, 300, 400], "log10_rate_constant_cm3_per_molecule_and_s": {"ωB97M-V": [-13.0, -12.6, -12.3, -12.0], "PW6B95-D3(BJ)": [-12.0, -11.8, -11.6, -11.4], "PBE0-D3(BJ)": [-11.4, -11.3, -11.2, -11.1], "r²SCAN-D4": [-11.2, -11.1, -11.1, -11.0], "CCSD(T)": [-13.7, -13.1, -12.7, -12.4], "range": [2.5, 2.0, 1.6, 1.4]}, "ωB97M-V_log10_chance_per_collision": [-3.8, -3.5, -3.2, -3.0], "ωB97M-V_limited_at_300_°C_by": "a saddle", "ωB97M-V_tunnelling_factor_at_the_highest_saddle": [1.2, 1.1, 1.1, 1.1]}, "run_times": ["search over shapes, conformers and spins, with the learned potential OrbMol-v2, 4 runs (3 to 5 atoms): 9 to 12 s each on 4 vCPUs (AMD EPYC, Intel Xeon).", "ωB97X-D3(BJ) relaxations and vibrations, and single points in four functionals, in PySCF, 4 runs (3 to 5 atoms): 12 to 32 s each on 4 vCPUs (AMD EPYC).", "search for a reaction's path, with the learned potential OrbMol-v2, 2 runs (8 atoms): 78 to 82 s each on 16 vCPUs (AMD EPYC, Intel Xeon).", "ωB97X-D3(BJ) saddle search and vibrations, and single points in four functionals, in PySCF (8 atoms): 444 s on 4 vCPUs (Intel Xeon).", "CCSD(T) in a triple-zeta basis, and MP2 in that and a quadruple-zeta one, in PySCF (8 atoms): 291 s on 8 vCPUs (Intel Xeon).", "CCSD(T) in a triple-zeta basis, and MP2 in that and a quadruple-zeta one, in PySCF, 4 runs (3 to 5 atoms): 8 to 65 s each on 4 vCPUs (AMD EPYC)."]}